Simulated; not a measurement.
{"material": "amorphous Si₈₃Ta₉Y₈ oxide", "family": "silicate, aluminate and oxynitride glasses", "design": {"Al": 0, "Mg": 0, "Sr": 0, "La": 0, "Y": 8, "Sc": 0, "Ta": 9, "Ti": 0, "nitrogen": 0}, "nominal_atomic_percent": {"Si": 27.62, "Ta": 3.0, "Y": 2.66, "O": 66.72}, "method": "One small cell of this glass, which a learned potential quenched from the melt. r²SCAN in the DFT code relaxed the atoms without spin, in a cell whose volume the potential had set, and HSE06 was run on the result. A gap lies between a cell's highest filled and lowest empty levels at Γ, so tail and defect states count. The formation energy is from the elements' crystals and O₂ and N₂ molecules, with no correction. The quench is many orders of magnitude faster than any real melt's, and the glass has no hydrogen or pores, so a deposited film may be denser or lighter. This composition may crystallise or unmix when it is really melted.", "check_against_measurements": "None of these values has been checked against measurements.", "atoms_in_the_cell": {"O": 54, "Si": 21, "Ta": 3, "Y": 3}, "shows_crystalline_order": false, "formation_energy_ev_per_atom": -3.013, "r2scan_gap_ev": 4.886, "hse06_gap_ev": 6.037, "relaxation": {"converged": true, "steps": 7, "energy_change_ev": -0.163, "largest_force_left_ev_per_angstrom": 0.061}, "structure_from_the_learned_potential": {"cubic_cell_side_angstrom": 10.753, "positions_angstrom": {"O": [[2.383, 10.671, 3.451], [5.595, 8.649, 3.441], [1.259, 6.62, 1.054], [8.56, 10.739, 1.944], [6.17, 8.209, 0.47], [8.233, 9.602, 10.309], [0.697, 4.326, 3.794], [9.605, 5.653, 8.09], [2.213, 2.459, 2.745], [0.075, 9.678, 0.079], [2.564, 8.856, 0.498], [5.865, 2.821, 0.288], [9.509, 6.881, 3.894], [9.195, 0.061, 6.242], [6.625, 10.112, 6.432], [7.685, 0.268, 4.186], [2.692, 1.907, 7.714], [7.627, 4.12, 8.982], [6.06, 9.56, 8.932], [7.102, 1.894, 6.19], [0.157, 1.398, 7.552], [9.846, 7.751, 6.259], [6.142, 0.128, 0.443], [10.411, 2.039, 2.964], [4.709, 6.493, 4.543], [5.215, 6.661, 9.266], [1.053, 3.565, 6.33], [3.937, 6.62, 0.669], [9.021, 5.089, 0.403], [7.84, 2.999, 3.97], [0.48, 4.024, 1.291], [5.699, 4.02, 5.113], [4.661, 5.509, 6.974], [1.791, 0.579, 0.983], [4.185, 10.564, 7.517], [8.198, 2.702, 1.28], [7.129, 6.363, 7.572], [3.095, 7.647, 2.804], [1.186, 10.468, 5.829], [1.285, 6.742, 8.565], [9.147, 8.024, 1.518], [5.147, 8.076, 7.046], [9.713, 7.57, 9.786], [6.346, 5.556, 0.637], [10.708, 9.482, 7.963], [3.317, 8.838, 5.006], [0.766, 8.54, 4.249], [4.242, 1.271, 9.768], [3.067, 4.548, 5.058], [2.159, 10.526, 9.275], [0.947, 6.169, 5.452], [0.97, 3.474, 8.979], [4.219, 1.176, 1.738], [8.078, 4.284, 6.331]], "Si": [[7.672, 0.414, 5.809], [5.108, 1.396, 0.376], [8.13, 5.089, 7.739], [5.417, 6.773, 0.092], [1.222, 2.619, 7.666], [5.535, 6.656, 7.703], [4.24, 7.946, 3.944], [7.149, 3.327, 5.396], [5.476, 9.601, 7.443], [10.644, 7.323, 4.927], [6.641, 9.574, 10.405], [2.659, 7.417, 1.266], [1.465, 4.642, 5.214], [1.935, 9.633, 4.633], [2.686, 0.988, 2.263], [3.315, 0.692, 8.577], [1.624, 10.076, 10.744], [10.696, 10.707, 6.885], [4.537, 5.136, 5.39], [9.498, 8.769, 0.128], [0.787, 3.181, 2.605]], "Ta": [[7.417, 4.062, 0.128], [8.597, 1.626, 2.773], [10.512, 7.553, 8.054]], "Y": [[0.352, 5.143, 9.973], [10.153, 6.002, 2.074], [7.639, 9.025, 2.933]]}}, "structure_relaxed_by_dft": {"cubic_cell_side_angstrom": 10.753, "positions_angstrom": {"O": [[2.346, 10.672, 3.43], [5.653, 8.642, 3.469], [1.25, 6.66, 1.088], [8.525, 10.742, 1.954], [6.108, 8.208, 0.427], [8.216, 9.599, 10.315], [0.708, 4.297, 3.792], [9.591, 5.644, 8.139], [2.213, 2.47, 2.707], [0.058, 9.68, 0.098], [2.562, 8.883, 0.479], [5.853, 2.791, 0.259], [9.562, 6.825, 3.926], [9.18, 0.019, 6.32], [6.607, 10.134, 6.403], [7.774, 0.302, 4.227], [2.708, 1.914, 7.719], [7.543, 4.161, 8.981], [6.076, 9.575, 8.913], [7.123, 1.914, 6.227], [0.17, 1.385, 7.539], [9.94, 7.733, 6.27], [6.118, 0.113, 0.458], [10.417, 2.01, 2.926], [4.7, 6.489, 4.519], [5.23, 6.642, 9.232], [1.076, 3.555, 6.325], [3.881, 6.61, 0.605], [8.958, 5.087, 0.377], [7.895, 3.007, 4.003], [0.429, 4.038, 1.296], [5.744, 4.04, 5.113], [4.665, 5.52, 6.948], [1.782, 0.605, 0.96], [4.162, 10.55, 7.51], [8.173, 2.743, 1.297], [7.136, 6.384, 7.524], [3.151, 7.701, 2.763], [1.163, 10.422, 5.823], [1.237, 6.748, 8.582], [9.124, 8.069, 1.574], [5.164, 8.09, 7.02], [9.691, 7.552, 9.867], [6.285, 5.56, 0.651], [10.736, 9.462, 7.996], [3.338, 8.86, 4.978], [0.799, 8.501, 4.212], [4.215, 1.216, 9.785], [3.109, 4.492, 5.038], [2.121, 10.536, 9.254], [1.042, 6.15, 5.429], [0.951, 3.45, 8.959], [4.209, 1.168, 1.749], [8.108, 4.283, 6.355]], "Si": [[7.688, 0.442, 5.847], [5.087, 1.373, 0.381], [8.119, 5.107, 7.743], [5.376, 6.782, 0.062], [1.233, 2.605, 7.646], [5.541, 6.664, 7.668], [4.271, 7.959, 3.932], [7.184, 3.334, 5.414], [5.474, 9.62, 7.429], [10.716, 7.287, 4.94], [6.617, 9.57, 10.403], [2.654, 7.454, 1.248], [1.505, 4.612, 5.195], [1.936, 9.623, 4.616], [2.672, 0.988, 2.248], [3.301, 0.679, 8.573], [1.609, 10.091, 10.73], [10.702, 10.675, 6.909], [4.555, 5.129, 5.373], [9.472, 8.788, 0.165], [0.776, 3.18, 2.591]], "Ta": [[7.357, 4.093, 0.115], [8.592, 1.65, 2.745], [10.469, 7.553, 8.113]], "Y": [[0.339, 5.085, 9.987], [10.145, 6.038, 2.057], [7.714, 9.064, 3.069]]}}, "run_times": ["a learned potential's quench at 7 K/ps in LAMMPS, 4 melts to a run, 4 runs (400 to 402 atoms): 4,145 to 4,841 s each on 4 vCPUs (AMD EPYC).", "a learned potential's quench of 6 small cells in LAMMPS (78 atoms): 269 s on 4 vCPUs (AMD EPYC).", "r²SCAN relaxation, 6 runs (78 to 81 atoms): 43 to 87 s each on 16 vCPUs (AMD EPYC, Intel Xeon).", "r²SCAN single point, 6 runs (78 to 81 atoms): 6 to 11 s each on 16 vCPUs (AMD EPYC, Intel Xeon).", "HSE06 single point, 6 runs (78 to 81 atoms): 15 to 29 s each on 16 vCPUs (AMD EPYC, Intel Xeon)."]}